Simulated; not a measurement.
{"series": "Adsorption of C2H6 on monoclinic ZrO₂(-111)", "what_changes": "how the surface is ended", "about": "These values are gathered from the members' own records, and the series may have further members that aren't given here. A pair of members is compared in the methods that have both. The methods disagree on it if two put it in opposite orders, each by more than any stated margin, and it's otherwise too close to tell if one is within that margin. Signs are counted likewise. A percentage is null where the mean size is within the margin. Agreement between methods doesn't show that they're right.", "quantities": [{"quantity": "adsorption energy, in eV", "methods_and_checks": ["Plane-wave PAW DFT, with one adsorbate in a periodic slab's cell. A learned potential proposed the poses, r²SCAN+rVV10 relaxed the best, and the other functionals took its lowest structure, which they relaxed again on metals and left as it was elsewhere, so another form may be lower in them. Each value is for the lowest structure found in which the adsorbate stays whole, counted from the clean slab and the free adsorbate, and is negative for binding. A member that reacted in every start, or in effect in its lowest structure, is missing. Reactions weren't searched for and no barrier was calculated, so a member with no remark on a lower product may be only metastable too. Members can also differ in their cell, as each one's coverage shows, and unlike surfaces in their slab's thickness and in how fully they're ended."], "members": [{"member": "bare monoclinic ZrO₂(-111)", "note": "0.8 per nm²; H partly bonded to the surface's Zr at 2.66 Å", "r²SCAN+rVV10": -0.41, "rev-vdW-DF2": -0.32, "RPBE-D3": -0.35, "HSE06-D3": -0.45, "ωB97M-V": -0.44}, {"member": "fluorinated monoclinic ZrO₂(-111), with 18.0 F per nm²", "note": "0.8 per nm²; no bond to the surface; counted from a metastable form of the clean slab; its class is unchecked against measurements", "r²SCAN+rVV10": -0.27, "rev-vdW-DF2": -0.2, "RPBE-D3": -0.23, "HSE06-D3": -0.29, "ωB97M-V": -0.29}, {"member": "hydroxylated monoclinic ZrO₂(-111), with 4.5 bridging OH per nm²", "note": "0.8 per nm²; H partly bonded to the surface's Zr at 2.69 Å; its class is unchecked against measurements", "r²SCAN+rVV10": -0.38, "rev-vdW-DF2": -0.29, "RPBE-D3": -0.35, "HSE06-D3": -0.43, "ωB97M-V": -0.41}], "agreement": {"margin": 0.05, "all methods": {"on_each_member's_sign": {"agree": 3, "disagree": 0}, "on_each_pair's_order": {"agree": 2, "disagree": 0, "too_close_to_tell": 1}}, "rev-vdW-DF2 against r²SCAN+rVV10": {"on_each_member's_sign": {"agree": 3, "disagree": 0}, "on_each_pair's_order": {"agree": 2, "disagree": 0, "too_close_to_tell": 1}, "mean_difference": 0.0833, "mean_absolute_difference_as_percent_of_the_mean_size": 23.6, "mean_absolute_difference_in_changes_between_members_as_percent_of_their_mean_size": 14.3}, "RPBE-D3 against r²SCAN+rVV10": {"on_each_member's_sign": {"agree": 3, "disagree": 0}, "on_each_pair's_order": {"agree": 2, "disagree": 0, "too_close_to_tell": 1}, "mean_difference": 0.0433, "mean_absolute_difference_as_percent_of_the_mean_size": 12.3, "mean_absolute_difference_in_changes_between_members_as_percent_of_their_mean_size": 21.4}, "HSE06-D3 against r²SCAN+rVV10": {"on_each_member's_sign": {"agree": 3, "disagree": 0}, "on_each_pair's_order": {"agree": 2, "disagree": 0, "too_close_to_tell": 1}, "mean_difference": -0.0367, "mean_absolute_difference_as_percent_of_the_mean_size": 10.4, "mean_absolute_difference_in_changes_between_members_as_percent_of_their_mean_size": 21.4}, "ωB97M-V against r²SCAN+rVV10": {"on_each_member's_sign": {"agree": 3, "disagree": 0}, "on_each_pair's_order": {"agree": 2, "disagree": 0, "too_close_to_tell": 1}, "mean_difference": -0.0267, "mean_absolute_difference_as_percent_of_the_mean_size": 7.5, "mean_absolute_difference_in_changes_between_members_as_percent_of_their_mean_size": 7.1}}}]}